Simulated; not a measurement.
{"formula": "K3LuSb2O6", "space_group": "P-3m1", "property": "effective masses", "method": {"name": "r²SCAN without spin–orbit coupling or phonons, as the bare bands' conductivity masses, averaged over each edge's carriers at 300 K", "program": "The DFT code and BoltzTraP2 26.3.1", "known_error": "In our tests against HSE06 with spin–orbit coupling, r²SCAN's mean masses were 8% off for the electrons of 12 semiconductors and 13% off for the holes of nine, which were mostly too light."}, "notes": ["A carrier's mass is the harmonic mean over directions.", "The distance to the next band is the least at one k-point, among the states within 0.1 eV of the edge.", "r²SCAN puts lutetium's filled 4f level too high, so it may form the valence top here or mix into it, where a real crystal's doesn't.", "The remaining notes are on the crystal's structure and ground state.", "The gap in r²SCAN is typically 20 to 30% too narrow, by our tests."], "structure": {"cell": {"a": 5.992, "c": 7.067}, "sites": [["K", "1a", 0, 0, 0], ["K", "2d", "1/3", "2/3", 0.3536], ["Lu", "1b", 0, 0, 0.5], ["Sb", "2d", "1/3", "2/3", 0.8203], ["O", "6i", 0.171, 0.829, 0.6869]], "relaxed_in": "r²SCAN", "starting_structure": "a guess, made by putting other elements into another crystal's structure, and relaxing or resizing it with learned potentials"}, "values": {"electron_mass_mₑ": 0.74, "electron_masses_by_direction_mₑ": {"in the ab plane": 0.66, "along c": 0.95}, "electron_density_of_states_mass_mₑ": 1.1, "effective_density_of_conduction_states_at_300_K_per_cm3": 3e+19, "conduction_bottom_at": "K", "distance_to_the_next_conduction_band_eV": 1.16, "hole_mass_mₑ": 1.2, "hole_masses_by_direction_mₑ": {"in the ab plane": 1.1, "along c": 1.6}, "hole_density_of_states_mass_mₑ": 1.1, "effective_density_of_valence_states_at_300_K_per_cm3": 3e+19, "valence_top_at": "Γ", "distance_to_the_next_valence_band_eV": 0.67}, "ground_state": {"method": "r²SCAN", "program": "dft", "energy_above_hull_meV_per_atom": 0, "magnetic_order": "none"}, "run_times": {"this_property": ["r²SCAN single point with band energies (12 atoms, 4×4×4 k-mesh, bands at 38 k-points): 17 s on 4 vCPUs (Intel Xeon).", "r²SCAN single point with band energies, 4 runs (12 atoms, 4×4×4 k-mesh): from 9 s (bands at 184 k-points) to 20 s (bands at 320 k-points) on 16 vCPUs (Intel Xeon), summing to 48 s.", "BoltzTraP2, band interpolation and Boltzmann transport (12 atoms, 3 bands, 381 irreducible k-points): 3 s on 4 vCPUs (AMD EPYC).", "Together these used 14 vCPU-minutes."]}}